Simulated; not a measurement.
{"title": "Diffusion of S through WC, as an interstitial", "series": ["Light impurities in WC, between the sites", "S in conducting carbides, between the sites"], "method": "Plane-wave PAW DFT in VASP 6.6.1, in a neutral periodic cell of the ideal crystal, of fixed size, with no spin–orbit coupling. The supercells have no spin, though PBEsol tested the guest's main structures for a moment. The learned potentials PET-OMat-S 1.0 and PET-MAD-S 1.6 proposed structures and shaped the optimiser's steps, and give none of the values. r²SCAN relaxed them with quicker settings: a coarse 2×2×2 k-mesh, a smearing of 0.2 eV, a cutoff of 400 eV, and softer PAW datasets, some with fewer semicore shells. Those also gave the guest's force constants, by central differences with the host held still. Its final energies are single points at 500 eV, with the recommended or harder datasets, on a 5×5×5 mesh in the coarse mesh's density (Harris's energy), extrapolated from a smearing of 0.1 eV to none. For those each structure was given any symmetry that it had within 0.1 Å, and stretched to those datasets' lattice, which was relaxed at 800 eV. r²SCAN+rVV10, PBEsol and RPBE gave single points at those structures on the coarse mesh, stretched to each one's own lattice (for r²SCAN+rVV10 only to first order, by the pressure), and take r²SCAN's correction for the mesh and its force constants. Each relaxed its own gases and elements.", "search": "Between them the potentials found 39 forms and tried 291 paths. r²SCAN's runs on those that could matter numbered 107 for single points, 10 for relaxations and 12 for searches for saddles. Each new saddle that converged was followed down to its ends. Twenty random cases were searched again, harder and from another seed but with the same potentials. They gave no path that was over 0.02 eV (1%) lower. The guest may push out a host atom that stays near, but the crystal has no other defect. In a real film, grain boundaries are often much faster than the lattice.", "definitions": "A migration barrier is the highest saddle of the lowest path found on which the guest can travel without end in those directions, over its lowest form. Directions are on the conventional cell's three axes. The diffusivity is a lone interstitial's, from harmonic transition-state theory for each hop found, summed over the crystal's network of them. It counts only the guest's own vibrations, and leaves out the host's, tunnelling, recrossing, expansion, melting and changes of phase. The theory fails where a barrier is under a few kT, and an error of 0.1 eV is 0.75 decades at 400 °C. The activation energy and D₀ are those of the tangent to ln D against 1/kT. The permeability is the interstitials' steady flux times a film's thickness, with 1 bar of each named gas on one side and no guest on the other. It assumes a dilute solution, surfaces in equilibrium with the gases, and that no compound of the guest forms, so under a reactive gas it's only a coefficient, to be scaled down to the guest's real activity. A relaxation volume is the defect's swelling of the crystal at a fixed shape: the rise in the cell's pressure times its volume, over the bulk modulus for an even scaling of the perfect crystal. A free crystal's can differ much where the crystal is anisotropic or its atoms shift under pressure, and a small one even in sign. The strain energy is roughly what the even swelling would release, and hasn't been taken off.", "known_errors": "We found no sound measurement for this sort of guest and host, so these values are unchecked. In tests, a still finer mesh moved barriers by up to 0.04 eV (3%) in eight cases, harder datasets at 600 eV by up to 0.01 eV (1%) in six, and a self-consistent density by as much in five. The fine mesh's own correction can be 0.2 eV (about 10%), so the path that the coarse one chose may not be quite the lowest. The cell's size wasn't tested. Relaxation volumes come from the coarse mesh, and were up to 12% off for five interstitials, and probably about 20% for copper's vacancy, though one doubtful test gave 50%. A hop that seemed to lie well under the highest had only one single point, which can miss its top.", "doubts": ["Some of these results are doubtful; see the notes after them."], "host": {"name": "WC", "structure": "WC type", "space_group": "P-6m2 (187)", "r²SCAN lattice constants, Å": [2.917, 2.917, 2.839], "r²SCAN bulk modulus, under a uniform stretch with no relaxation, GPa": 405, "supercell": "128 sites, about 11 Å or more from their images", "formation energy, eV per atom": {"r²SCAN": -0.21, "r²SCAN+rVV10": -0.21, "PBEsol": -0.23, "RPBE": -0.19}, "r²SCAN mean Bader charges, e": {"W": 1.43, "C": -1.43}}, "traps": "In r²SCAN, the C vacancy binds this guest by 7.68 eV. In r²SCAN, the W vacancy binds this guest by 5.48 eV. With vacancies in equilibrium, r²SCAN has at most about 10^-38 of the guests as interstitials at 400 °C. So a measured diffusivity would be that much lower, unless the guest moves faster with vacancies, which wasn't calculated. Such traps lower the effective diffusivity, but not the steady permeation by interstitials.", "values": {"migration barrier within the (0 0 1) plane, eV": {"static": {"r²SCAN": 4.26, "r²SCAN+rVV10": 4.24, "PBEsol": 3.93, "RPBE": 4.02}, "with zero-point energies": {"r²SCAN": 4.24, "r²SCAN+rVV10": 4.21, "PBEsol": 3.9, "RPBE": 4.0}}, "migration barrier in all three dimensions, eV": {"static": {"r²SCAN": 5.1, "r²SCAN+rVV10": 5.1, "PBEsol": 5.02, "RPBE": 4.86}, "with zero-point energies": {"r²SCAN": 5.1, "r²SCAN+rVV10": 5.1, "PBEsol": 5.02, "RPBE": 4.86}}, "agreement": "r²SCAN, r²SCAN+rVV10, PBEsol and RPBE put the lowest static barrier from 3.93 to 4.26 eV, a spread of 8% of r²SCAN's value.", "diffusivity in the fastest direction": {"direction, in r²SCAN at 400 °C": "within the (0 0 1) plane", "log₁₀ D, with D in m²/s": {"100 °C": {"r²SCAN": -64.2, "r²SCAN+rVV10": -63.9, "PBEsol": -59.6, "RPBE": -61.0}, "400 °C": {"r²SCAN": -38.7, "r²SCAN+rVV10": -38.5, "PBEsol": -36.0, "RPBE": -36.8}, "800 °C": {"r²SCAN": -26.9, "r²SCAN+rVV10": -26.7, "PBEsol": -25.1, "RPBE": -25.7}}, "activation energy at 400 °C, eV": {"r²SCAN": 4.24, "r²SCAN+rVV10": 4.22, "PBEsol": 3.92, "RPBE": 4.01}, "log₁₀ D₀ at 400 °C, with D₀ in m²/s": {"r²SCAN": -6.9, "r²SCAN+rVV10": -6.9, "PBEsol": -6.7, "RPBE": -6.8}}, "diffusivity in the slowest direction": {"direction, in r²SCAN at 400 °C": "along [0 0 1]", "log₁₀ D, with D in m²/s": {"100 °C": {"r²SCAN": -76.0, "r²SCAN+rVV10": -76.0, "PBEsol": -74.9, "RPBE": -72.8}, "400 °C": {"r²SCAN": -45.3, "r²SCAN+rVV10": -45.3, "PBEsol": -44.7, "RPBE": -43.5}, "800 °C": {"r²SCAN": -31.1, "r²SCAN+rVV10": -31.1, "PBEsol": -30.7, "RPBE": -30.0}}, "activation energy at 400 °C, eV": {"r²SCAN": 5.1, "r²SCAN+rVV10": 5.1, "PBEsol": 5.02, "RPBE": 4.86}, "log₁₀ D₀ at 400 °C, with D₀ in m²/s": {"r²SCAN": -7.2, "r²SCAN+rVV10": -7.1, "PBEsol": -7.1, "RPBE": -7.1}}, "log₁₀ of the permeability in the fastest direction, in atoms m⁻¹ s⁻¹": {"under S₂": {"100 °C": {"r²SCAN": -113.0, "r²SCAN+rVV10": -110.5, "PBEsol": -102.3, "RPBE": -111.1}, "400 °C": {"r²SCAN": -54.9, "r²SCAN+rVV10": -53.5, "PBEsol": -48.9, "RPBE": -53.9}, "800 °C": {"r²SCAN": -28.0, "r²SCAN+rVV10": -27.1, "PBEsol": -24.2, "RPBE": -27.3}}, "under H₂S and H₂": {"100 °C": {"r²SCAN": -120.9, "r²SCAN+rVV10": -118.4, "PBEsol": -112.2, "RPBE": -118.4}, "400 °C": {"r²SCAN": -58.3, "r²SCAN+rVV10": -56.9, "PBEsol": -53.4, "RPBE": -56.9}, "800 °C": {"r²SCAN": -29.1, "r²SCAN+rVV10": -28.3, "PBEsol": -26.0, "RPBE": -28.3}}}}, "the lowest form, in r²SCAN": {"form": "The guest is on a site of C, 0.05 Å from its centre. Site with no atom of its own within 0.7 Å: C (2.8 Å from the guest). An atom of C (2.9 Å from the guest) lies off the sites, or shares one. An atom of C (2.9 Å from the guest) lies off the sites, or shares one.", "guest's nearest atoms' distances, Å": {"W": [2.31, 2.31, 2.33, 2.33, 2.34, 2.34], "C": [2.86, 2.86, 2.88, 2.93, 2.93, 2.96, 2.96, 2.97, 2.97]}, "guest's Bader charge, e": -1.05, "guest's Bader volume, Å³": 12.8, "quanta of the guest's vibrations, meV": [57, 59, 60], "relaxation volume, Å³": 16.0, "strain energy of the fixed cell, eV": 0.24, "atoms around the guest (x y z from it, Å)": "W -1.53 0.85 -1.52; W 1.53 0.85 -1.52; W 0.00 -1.78 -1.51; W 0.00 -1.86 1.41; W -1.66 0.89 1.39; W 1.66 0.89 1.39; C -0.65 -0.22 2.78; C 0.65 -0.22 2.78; C 0.00 -0.03 -2.88; C -1.48 2.52 -0.06; C 1.48 2.52 -0.06; C 2.96 -0.02 -0.06; C -2.96 -0.02 -0.06; C 1.47 -2.58 -0.05; C -1.47 -2.58 -0.05"}, "the highest saddle for travel within the (0 0 1) plane, in r²SCAN": {"on a hop in which": "the guest moves 0.93 Å", "form": "The guest lies 1.35 Å from the nearest site, which is one of C.", "guest's nearest atoms' distances, Å": {"C": [1.71, 2.01, 2.06], "W": [2.22, 2.22]}, "guest's Bader charge, e": -0.59, "guest's Bader volume, Å³": 10.3, "quanta of the guest's vibrations across the path, meV": [55, 65], "relaxation volume, Å³": 14.0, "strain energy of the fixed cell, eV": 0.19, "atoms around the guest (x y z from it, Å)": "C -1.69 0.29 0.00; C 0.22 -2.00 0.00; C 1.94 0.68 0.00; W 0.39 1.59 -1.49; W 0.39 1.59 1.49; W -1.34 -1.19 -1.50; W -1.34 -1.19 1.50; W 1.77 -1.08 -1.44; W 1.77 -1.08 1.44; C -1.21 0.61 2.83; C -1.21 0.61 -2.83; C 0.30 3.16 0.00; W -2.69 1.45 -1.44; W -2.69 1.45 1.44; C -2.75 -2.00 0.00; C 1.76 0.64 2.85; C 1.76 0.64 -2.85; C 0.26 -1.91 2.85; C 0.26 -1.91 -2.85"}, "the highest saddle for travel in all three dimensions, in r²SCAN": {"on a hop in which": "the guest moves 2.84 Å", "form": "The guest lies 1.68 Å from the nearest site, which is one of W.", "guest's nearest atoms' distances, Å": {"W": [2.06, 2.06, 2.06], "C": [2.26, 2.26, 2.26, 2.26, 2.26, 2.26]}, "guest's Bader charge, e": -0.24, "guest's Bader volume, Å³": 9.5, "quanta of the guest's vibrations across the path, meV": [86, 86], "relaxation volume, Å³": 17.9, "strain energy of the fixed cell, eV": 0.3, "atoms around the guest (x y z from it, Å)": "W -1.78 -1.03 0.00; W 1.78 -1.03 0.00; W 0.00 2.06 0.00; C -1.51 0.87 1.44; C -1.51 0.87 -1.44; C 1.51 0.87 1.44; C 1.51 0.87 -1.44; C 0.00 -1.74 1.44; C 0.00 -1.74 -1.44; W -1.47 -0.85 2.84; W -1.47 -0.85 -2.84; W 1.47 -0.85 2.84; W 1.47 -0.85 -2.84; W 0.00 1.70 2.84; W 0.00 1.70 -2.84; W -2.93 1.69 0.00; W 2.93 1.69 0.00; W 0.00 -3.38 0.00"}, "path": {"about": "These hops can be repeated without end, with any steps between forms that differ by under 0.35 Å, which are taken to have no barrier and aren't listed. Energies here are r²SCAN's with the quicker settings, which can be 0.1 eV or more off, over form A, which is the lowest. A form with no energy wasn't fully relaxed in DFT, and its shape may be a learned potential's.", "forms": {"A": {"energy, eV": 0.0, "form": "The guest is on a site of C, 0.05 Å from its centre. Site with no atom of its own within 0.7 Å: C (2.8 Å from the guest). An atom of C (2.9 Å from the guest) lies off the sites, or shares one. An atom of C (2.9 Å from the guest) lies off the sites, or shares one.", "guest's nearest atoms' distances, Å": {"W": [2.31, 2.31, 2.33, 2.33, 2.34, 2.34], "C": [2.86, 2.86, 2.88, 2.93, 2.93, 2.96, 2.96, 2.97, 2.97]}}, "B": {"energy, eV": 0.15, "form": "The guest is on a site of C, 0.05 Å from its centre. Site with no atom of its own within 0.7 Å: C (2.8 Å from the guest). An atom of C (2.9 Å from the guest) lies off the sites, or shares one. An atom of C (2.9 Å from the guest) lies off the sites, or shares one.", "guest's nearest atoms' distances, Å": {"W": [2.32, 2.32, 2.32, 2.33, 2.33, 2.34], "C": [2.87, 2.89, 2.92, 2.94, 2.94, 2.95, 2.95, 2.97, 2.97]}}, "C": {"energy, eV": null, "form": "The guest is on a site of C, 0.06 Å from its centre. Site with no atom of its own within 0.7 Å: C (2.8 Å from the guest). An atom of C (2.8 Å from the guest) lies off the sites, or shares one. An atom of C (2.9 Å from the guest) lies off the sites, or shares one.", "guest's nearest atoms' distances, Å": {"W": [2.32, 2.33, 2.33, 2.33, 2.33, 2.34], "C": [2.84, 2.85, 2.9, 2.94, 2.94, 2.95, 2.95, 2.98, 2.98]}}, "D": {"energy, eV": null, "form": "The guest is on a site of C, 0.11 Å from its centre. Site with no atom of its own within 0.7 Å: C (3.0 Å from the guest). An atom of C (2.4 Å from the guest) lies off the sites, or shares one. An atom of C (3.7 Å from the guest) lies off the sites, or shares one.", "guest's nearest atoms' distances, Å": {"W": [2.26, 2.26, 2.3, 2.3, 2.32, 2.32], "C": [2.39, 2.82, 2.87, 2.87, 2.88, 2.91]}}, "E": {"energy, eV": 1.18, "form": "The guest is on a site of C, 0.19 Å from its centre. An atom of C (2.2 Å from the guest) lies off the sites, or shares one.", "guest's nearest atoms' distances, Å": {"C": [2.18, 2.81, 2.81], "W": [2.22, 2.22, 2.35, 2.35, 2.35, 2.35]}}, "F": {"energy, eV": 3.89, "form": "The guest lies 0.82 Å from the nearest site, which is one of C. Site with no atom of its own within 0.7 Å: C (0.8 Å from the guest). An atom of C (1.6 Å from the guest) lies off the sites, or shares one.", "guest's nearest atoms' distances, Å": {"C": [1.56]}}, "G": {"energy, eV": 3.61, "form": "The guest lies 1.68 Å from the nearest site, which is one of C.", "guest's nearest atoms' distances, Å": {"C": [1.84, 1.84, 1.84], "W": [2.32, 2.32, 2.32, 2.32, 2.32, 2.32]}}}, "hops": [{"from": "A", "to": "B", "top, eV": null, "note": "No saddle was shown to join these forms. The path is a learned potential's or a straight one, which DFT checked only by single points."}, {"from": "C", "to": "D", "top, eV": null, "note": "No saddle was shown to join these forms. The path is a learned potential's or a straight one, which DFT checked only by single points."}, {"from": "D", "to": "E", "top, eV": null, "note": "No saddle was shown to join these forms. The path is a learned potential's or a straight one, which DFT checked only by single points."}, {"from": "E", "to": "F", "in which": "an atom of C moves 1.18 Å", "top, eV": 4.03}, {"from": "F", "to": "G", "in which": "the guest moves 0.93 Å", "top, eV": 4.18}, {"from": "G", "to": "F", "in which": "the guest moves 0.93 Å", "top, eV": 4.18}, {"from": "F", "to": "E", "in which": "an atom of C moves 1.18 Å", "top, eV": 4.03}, {"from": "E", "to": "D", "top, eV": null, "note": "No saddle was shown to join these forms. The path is a learned potential's or a straight one, which DFT checked only by single points."}, {"from": "D", "to": "C", "top, eV": null, "note": "No saddle was shown to join these forms. The path is a learned potential's or a straight one, which DFT checked only by single points."}, {"from": "B", "to": "A", "top, eV": null, "note": "No saddle was shown to join these forms. The path is a learned potential's or a straight one, which DFT checked only by single points."}]}, "notes_on_the_results": {"doubts": ["The fixed cell holds 0.30 eV of strain with the highest saddle of a further direction, and in a larger one its energy would probably be lower by half of that or more.", "So high a barrier has many rival paths, and may be too high."]}, "run_times": ["a perfect crystal, relaxed in r²SCAN in VASP, 4 runs (1 to 2 atoms): 68 to 289 s each on 32 vCPUs (AMD EPYC, Intel Xeon).", "a perfect crystal, relaxed in PBEsol in VASP, 3 runs (1 to 2 atoms): 49 to 114 s each on 32 vCPUs (AMD EPYC).", "a perfect crystal, relaxed in RPBE in VASP, 3 runs (1 to 2 atoms): 35 to 168 s each on 32 vCPUs (AMD EPYC, Intel Xeon).", "a perfect crystal, relaxed in r²SCAN+rVV10 in VASP, 3 runs (1 to 2 atoms): 68 to 114 s each on 32 vCPUs (AMD EPYC).", "a reference gas, relaxed in r²SCAN in VASP, with its vibrations, 3 runs (2 to 3 atoms): 197 to 384 s each on 16 vCPUs (AMD EPYC).", "a reference gas, relaxed in PBEsol in VASP, with its vibrations, 3 runs (2 to 3 atoms): 159 to 232 s each on 16 vCPUs (AMD EPYC).", "a reference gas, relaxed in RPBE in VASP, with its vibrations, 3 runs (2 to 3 atoms): 90 to 222 s each on 16 vCPUs (AMD EPYC, Intel Xeon).", "a reference gas, relaxed in r²SCAN+rVV10 in VASP, with its vibrations, 3 runs (2 to 3 atoms): 550 to 1,131 s each on 16 vCPUs (AMD EPYC, Intel Xeon).", "single points in r²SCAN and r²SCAN+rVV10 in VASP, with Bader charges by critic2, and r²SCAN's levels on the fine mesh, 9 runs (128 to 129 atoms): 2,817 to 5,930 s each on 32 vCPUs (AMD EPYC, Intel Xeon).", "a PBEsol single point in VASP, on the coarse mesh, 9 runs (128 to 129 atoms): 633 to 1,143 s each on 16 vCPUs (AMD EPYC, Intel Xeon).", "a RPBE single point in VASP, on the coarse mesh, 9 runs (128 to 129 atoms): 798 to 1,352 s each on 16 vCPUs (AMD EPYC, Intel Xeon).", "a search for forms and paths with the learned potential PET-OMat-S 1.0, which only proposes structures (129 atoms): 3,042 s on 8 vCPUs (AMD EPYC).", "a search for forms and paths with the learned potential PET-MAD-S 1.6, which only proposes structures (129 atoms): 9,955 s on 8 vCPUs (AMD EPYC).", "the choice of the next runs, with any further paths from the learned potential PET-OMat-S 1.0, 22 runs: 4 to 486 s each on 4 vCPUs (AMD EPYC, Intel Xeon).", "a r²SCAN single point in VASP, to screen a proposed structure, 107 runs (129 atoms): 493 to 2,160 s each on 16 vCPUs (AMD EPYC, Intel Xeon).", "a r²SCAN relaxation in VASP, with the guest's force constants, 10 runs (129 atoms): 2,161 to 7,441 s each on 32 vCPUs (AMD EPYC, Intel Xeon).", "a r²SCAN search for a saddle in VASP, with the guest's force constants and a descent to its ends, 10 runs (129 atoms): 1,679 to 9,581 s each on 32 vCPUs (AMD EPYC, Intel Xeon).", "a r²SCAN search for a saddle in VASP, from an elastic band, with the guest's force constants and a descent to its ends, 2 runs (129 atoms): 9,903 to 18,357 s each on 32 vCPUs (AMD EPYC, Intel Xeon).", "PBEsol single points in VASP, with and without spin, 2 runs (129 atoms): 1,757 to 1,782 s each on 16 vCPUs (Intel Xeon)."]}